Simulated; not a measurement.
{"formula": "NaEu3(SO4)4", "space_group": "Pm", "property": "altermagnetism and spin splitting", "method": {"name": "r²SCAN", "program": "dft", "known_error": "Its classing of a given order agreed with a second analysis for all 137 antiferromagnets in our tests, so it is as sure as the calculated order and structure."}, "notes": ["These values belong to the calculated collinear order, which may well not be the real one, and another order would have others.", "The remaining notes are on the crystal's structure and ground state.", "r²SCAN puts Eu's filled 4f levels too high, which narrows the gap of a compound of divalent Eu or closes it, and its volume can be 5% too small.", "Without a U, r²SCAN can turn an insulating oxide or halide with moments into a metal.", "r²SCAN can choose the wrong magnetic order in a metal."], "caution": "The crystal's structure or ground state is in some doubt; see the notes after the results.", "structure": {"cell": {"a": 6.789, "b": 5.329, "c": 8.162, "beta": 89.87}, "sites": [["Na", "1a", -0.0079, 0, -0.0147], ["Eu", "1a", 0.1584, 0, 0.4793], ["Eu", "1b", 0.4758, 0.5, 0.1075], ["Eu", "1b", 0.6687, 0.5, 0.6156], ["S", "1a", 0.5021, 0, 0.858], ["S", "1a", 0.6409, 0, 0.3542], ["S", "1b", 0.0029, 0.5, 0.2352], ["S", "1b", 0.1382, 0.5, 0.7313], ["O", "1a", 0.3671, 0, 0.9992], ["O", "1a", 0.4012, 0, 0.6989], ["O", "1a", 0.7395, 0, 0.1969], ["O", "1a", 0.779, 0, 0.495], ["O", "1b", 0.2349, 0.5, 0.8907], ["O", "1b", 0.2857, 0.5, 0.596], ["O", "1b", 0.8535, 0.5, 0.1066], ["O", "1b", 0.9116, 0.5, 0.3996], ["O", "2c", 0.0111, 0.2746, 0.7137], ["O", "2c", 0.1327, 0.2755, 0.2216], ["O", "2c", 0.5114, 0.2264, 0.3711], ["O", "2c", 0.6271, 0.2293, 0.8673]], "relaxed_in": "r²SCAN", "starting_structure": "a guess, made by putting other elements into another crystal's structure, and relaxing or resizing it with learned potentials"}, "values": {"is_altermagnet": false, "largest_spin_moment_within_a_sphere_μB": 6.51}, "ground_state": {"method": "r²SCAN", "program": "dft", "energy_above_hull_meV_per_atom": 0, "magnetic_order": "antiferromagnetic", "kind_of_order_is_decided_in_this_method": false}, "notes_on_the_results": {"notes": ["In the calculated order, spins are parallel out to 4.22 Å, and opposed in all of the Eu2–Eu3 pairs at 4.35 Å and in none of the Eu1–Eu3 pairs at 4.40 Å. An element's sites are numbered as they come in the structure. The real crystal's pattern can be another.", "It isn't an altermagnet, since a translation takes one spin's atoms to the other's, which makes the two spins' bands the same at every k-point. None of the orders that were searched is one.", "The remaining notes are on the crystal's structure and ground state.", "The magnetic order is undecided, since the lowest states are too close to rank with confidence.", "The ground state's Fermi level lies less than 0.1 eV below a gap of about 3.8 eV, with 2 holes between them for every 48 atoms. A functional without exact exchange, or a high symmetry, can spread out a carrier that the real crystal traps."]}}